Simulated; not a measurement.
{"title": "Electromigration barriers: the Os antisite with a vacancy in OsAl", "crystal": {"formula": "OsAl", "structure": "CsCl type", "space group": "Pm-3m (221)", "r²SCAN conventional cell's edges in Å, and its angles": [2.998, 2.998, 2.998, 90.0, 90.0, 90.0]}, "method": "Plane-wave PAW DFT in our DFT code, in a periodic cell of 108 sites, at the perfect crystal's lattice at 0 K, with no spin–orbit coupling or zero-point energy. The learned potential PET-MAD proposed the starting structures, and gives none of the values. Structures and vibrations are r²SCAN's, without spin, with 0.25 eV of Gaussian smearing and k-points about 0.25 Å⁻¹ apart. Energies are single points on an interpolated mesh that is three times as fine, extrapolated from 0.15 eV of smearing to none, each with a search for lower electronic and magnetic states at 0.35 Å⁻¹. PBEsol and RPBE take those structures, scaled to their own volumes of the crystal. The smooth cutoff's middle is 540 eV in r²SCAN and 360 eV in the others. Each energy is corrected to zero pressure, by r²SCAN's stress and bulk modulus.", "lab_check": "This method missed its lab check. The main method differed from the measured values of 12 energies of vacancies' formation and migration by 12% on average; 5 elements' activation energies of self-diffusion by 3% on average; 5 elements' diffusion coefficients at high temperatures by a factor of 6.9 on average (all too low); 7 tracers' activation energies in compounds by 27% on average (5 too high); and 4 tracers' diffusion coefficients in compounds by a factor of 110 on average (all too low). Those are in Al, Co, Cu, Mo, MoSi2, Ni2Si, Ni3Al, NiAl, TiAl and W, and we found no firm value for Ru, Rh or Ir. Only the compounds' tracers were outside our limits. Compounds were taken as exactly stoichiometric, though a slight excess of one element can move their energies by more than these misses.", "our_tests": "In r²SCAN, in five or six crystals of high symmetry, cells of over twice the size moved 24 single defects' formation energies by 2% on average (0.13 eV at most), and 10 vacancies' barriers by 2% (0.08 eV). One of those cells' 9 searches for an interstitial missed its lowest form, by 0.2 eV. Denser k-points moved such energies by under 1% on average, and prefactors by up to threefold. A second search, on another potential, repeated 20 of 20 defects' barriers, and VASP's single points differed on 13 by under 1% on average (0.04 eV at most). A search can still miss a lower form or route. ", "about": "As this defect travels it carries 2 Al atoms the other way and 1 Os atom with it. A migration barrier is the highest saddle of the lowest route found on which the defect advances without end, over the lowest form that has the same atoms, which needn't lie on that route. How much it carries depends on its number too, so the activation energy adds its formation energy, with atoms taken from or given to the bulk. That is an effective energy at 300 °C, with the chemical potentials that the bulk's single defects set at the exact composition. Rates are from classical harmonic transition-state theory, with the forms in equilibrium with each other, and are poor for barriers under about 0.15 eV. All methods use r²SCAN's vibrations of all the free atoms, in which any mode under 1.0 THz counts as that, but for a saddle's unstable one. Diffusion is that of a walk on the listed hops. A hop with no prefactor of its own takes that of r²SCAN's limiting one, and a form with no vibrations of its own takes the entropy of r²SCAN's lowest. The walk's count of parallel paths can be threefold off. The temperatures stand for a working chip, an accelerated test and the hottest step in making its wiring, at zero pressure. The current's force isn't calculated here. Lengths are in Å, volumes in Å³, charges in e and moments in μB. Bader charges are rough, and are left out where the program found their basins unstable. In r²SCAN the Os antisite with a vacancy rests at 0 K as Os vacancy and 2 × Os on Al's site, which is 1.81 eV lower, and its barrier counts from there.", "search": {"about": "The potential tried hops of near atoms of either element into an empty site, and of two in a chain where one alone fell back. The defect had to stay within about 5 Å across, with at most three further misplaced atoms or empty sites. It sought no saddle over 7 eV. r²SCAN screened the likely hops by single points, and refined the lowest routes by climbing-image elastic bands.", "on the potential": {"forms": 146, "elastic bands": 375}, "in r²SCAN": {"single points": 45, "relaxations": 4, "elastic bands": 2}}, "effective formation energy of its lowest form, eV": {"r²SCAN": 2.36, "PBEsol": 2.21, "RPBE": 2.04, "spread": "0.33 eV, or 15% of their mean size"}, "binding energy of form 1 against its parts far apart (Os vacancy and 2 × Os on Al's site), in eV, positive if bound": {"r²SCAN": 1.14, "PBEsol": 1.52, "RPBE": 1.35}, "supercell": [[8.993, 8.993, 0.0], [8.993, 0.0, 8.993], [8.993, -8.993, 0.0]], "perfect crystal, in r²SCAN": {"Al": {"mean Bader charge": 2.29, "mean Bader volume": 4.0}, "Os": {"mean Bader charge": -2.29, "mean Bader volume": 22.9}}, "forms, with energies over each method's lowest": [{"form": 1, "energy, eV": {"r²SCAN": 0.0, "PBEsol": 0.0, "RPBE": 0.0}, "in r²SCAN": {"parts": [{"part": "Os vacancy", "neighbours": {"Os": "2 at 2.30, 2 at 3.00, 2 at 3.04, 2 at 3.07", "Al": "6 at 2.56"}, "neighbours in the perfect cell": {"Al": "8 at 2.60", "Os": "6 at 3.00"}, "neighbours' mean Bader charges": {"Os": -1.62, "Al": 2.23}}, {"part": "Os on Al's site", "neighbours": {"Os": "1 at 2.54, 2 at 2.56, 1 at 2.61, 1 at 2.65, 2 at 2.71, 1 at 2.74", "Al": "2 at 2.83"}, "Bader charge": -0.15, "Bader volume": 16.4}, {"part": "Os on Al's site", "neighbours": {"Os": "1 at 2.54, 2 at 2.56, 1 at 2.61, 1 at 2.65, 2 at 2.71, 1 at 2.74", "Al": "2 at 2.83"}, "Bader charge": -0.15, "Bader volume": 16.4}], "the parts' distances from each other, from an antisite's lattice site": [2.6, 2.6, 3.0], "structure": {"elements, in order": "Al52Os55", "positions": [[3.0032, -3.0381, -0.0003], [2.9757, 0.0169, 2.9815], [2.9757, 2.9816, 0.0169], [5.9878, -5.9947, -0.0143], [5.9923, -2.9931, 0.002], [6.0161, -3.011, 2.9896], [6.0152, 0.001, 0.0009], [6.0029, -0.0143, 2.9982], [5.9985, 0.002, 5.9999], [6.0028, 2.9983, -0.0143], [6.0102, 3.0176, 3.0175], [5.9985, 6.0, 0.002], [9.0152, -6.0114, 0.0169], [9.0321, -6.0023, 2.9907], [8.977, -2.9905, -0.0228], [8.9807, -2.9895, 3.0048], [8.9866, -2.9935, 5.9995], [8.9905, -0.0017, -0.0017], [8.9966, -0.001, 2.991], [8.9875, -0.0001, 5.9549], [8.9965, 2.9911, -0.001], [8.9908, 2.9997, 2.9996], [8.9546, 3.024, 5.9538], [8.9875, 5.9549, -0.0003], [8.9546, 5.9539, 3.024], [11.9516, -6.0023, 2.9908], [12.003, -5.9882, 6.0035], [12.0068, -2.9904, -0.0228], [12.003, -2.9895, 3.0048], [11.9971, -2.9934, 5.9995], [11.9933, -0.0017, -0.0018], [11.9872, -0.001, 2.991], [11.9962, -0.0003, 5.9549], [11.9872, 2.9911, -0.0011], [11.993, 2.9997, 2.9997], [12.0291, 3.0241, 5.9539], [12.0291, 5.9539, 3.024], [11.9776, 6.0037, 6.0036], [14.9676, -6.0034, 5.9819], [14.9676, -3.0111, 2.9896], [14.9644, -2.9745, 6.0185], [14.9685, 0.0009, 0.0009], [14.9808, -0.0143, 2.9982], [14.9853, 0.002, 5.9999], [14.9733, 3.0176, 3.0176], [15.009, 2.9896, 5.9819], [15.0124, 6.0185, 6.0184], [17.999, -2.9893, 6.0036], [18.008, 0.017, 2.9816], [17.9699, -0.0228, 6.0026], [17.9737, 3.0048, 6.0035], [20.9998, -0.0228, 6.0026], [11.7976, -8.8363, 0.1566], [4.4737, -1.5022, 1.494], [4.4954, 1.4934, 1.4934], [13.4653, -7.4975, 4.4569], [13.4653, -4.536, 1.4955], [7.5184, -4.5362, 1.4955], [7.4862, -1.5031, 1.502], [7.4904, -1.5014, 4.5048], [7.4891, 1.5037, 1.5036], [7.4816, 1.4981, 4.4936], [16.5099, -7.4989, 7.4908], [7.4816, 4.4936, 1.4981], [16.4659, -4.4804, 4.5125], [16.51, -1.5022, 1.4941], [10.4919, -4.4527, 1.494], [10.4918, -4.5022, 4.4907], [10.4919, -1.502, 1.4955], [10.4918, -1.5041, 4.5047], [10.4918, -1.4751, 7.5178], [10.4919, 1.5007, 1.5006], [10.4919, 1.505, 4.495], [10.4919, 1.5306, 7.4246], [10.4919, 4.4951, 1.505], [10.4919, 4.5034, 4.5033], [19.4848, -4.5493, 7.5034], [10.4918, 7.4246, 1.5305], [19.4848, -1.4894, 4.4435], [13.4809, -4.4943, 4.4987], [13.4934, -4.4881, 7.4915], [13.4975, -1.5031, 1.502], [13.4934, -1.5014, 4.5048], [13.396, -1.4194, 7.5736], [13.4946, 1.5036, 1.5036], [13.5021, 1.4981, 4.4936], [13.4667, 1.4941, 7.4908], [13.5021, 4.4936, 1.4981], [13.5108, 4.5126, 4.5125], [13.498, 4.4847, 7.4915], [13.498, 7.4915, 4.4846], [22.5035, -1.507, 7.486], [16.4788, -4.5084, 7.4915], [16.4787, -1.5015, 4.4846], [16.4662, -1.507, 7.486], [16.4881, 1.4935, 1.4935], [16.5114, 1.4955, 4.4569], [16.4791, 1.5021, 7.4899], [16.4958, 4.4987, 4.4987], [16.4833, 4.5048, 7.4915], [16.5807, 7.5736, 7.5736], [19.4848, -1.4988, 7.4942], [19.4848, 1.494, 4.5405], [19.4849, 1.4956, 7.4909], [19.4849, 4.5047, 7.4889], [22.4906, 1.502, 7.4899], [0.1928, 0.1568, 0.1568]]}}}, {"form": 2, "energy, eV": {"r²SCAN": 0.88, "PBEsol": 0.92, "RPBE": 0.88}, "in r²SCAN": {"parts": ["Os vacancy", "Al on Os's site", "Os on Al's site", "Os on Al's site", "Os on Al's site"], "the parts' distances from each other, from an antisite's lattice site": [3.0, 2.6, 2.6, 2.6, 2.6, 2.6, 2.6, 3.0, 3.0, 4.24]}}, {"form": 3, "energy, eV": {"r²SCAN": 1.81, "PBEsol": 1.88, "RPBE": 1.74}, "in r²SCAN": {"parts": ["Al vacancy", "Os on Al's site"], "the parts' distances from each other, from an antisite's lattice site": [3.0]}}], "hops, with energies likewise": [{"hop": 1, "from form": 1, "to form": 3, "moves": ["Os goes 2.27 Å along about ⟨-111⟩, from Al's site to Os's site"], "saddle, eV": {"r²SCAN": 2.96, "PBEsol": 2.93, "RPBE": 2.72}}, {"hop": 2, "from form": 2, "to form": 1, "moves": ["Al goes 2.66 Å along about ⟨11-1⟩, from Os's site to Al's site", "Os goes 2.39 Å along about ⟨111⟩, from Al's site to Os's site"], "saddle, eV": {"r²SCAN": 3.25, "PBEsol": 3.21, "RPBE": 3.01}, "r²SCAN Vineyard prefactor from form 1, THz": 37.0}], "directions": {"in any direction": {"the hops in one period of r²SCAN's route, each in some orientation and sense": [2, 2, 2, 1, 1, 2], "limiting hop": {"r²SCAN": 2, "PBEsol": 2, "RPBE": 2}, "migration barrier, eV": {"r²SCAN": 3.25, "PBEsol": 3.21, "RPBE": 3.01, "spread": "0.24 eV, or 8% of their mean size"}, "each method's limiting saddle over the plain Os antisite with a vacancy, eV": {"r²SCAN": 1.44, "PBEsol": 1.33, "RPBE": 1.27}, "activation energy, with its formation, eV": {"r²SCAN": 5.61, "PBEsol": 5.42, "RPBE": 5.04, "spread": "0.57 eV, or 11% of their mean size"}, "r²SCAN migration volume": 1.6, "rates": {"r²SCAN unstable mode, i THz": 2.5, "r²SCAN Vineyard prefactor from form 1, in the fixed cell, THz": 37.0, "prefactor with thermal expansion, as used, THz": 74.0, "log10 of the passages over one such saddle each way, per second, over the number of defects in the lowest form": {"100 °C": {"r²SCAN": -30.0, "PBEsol": -29.4, "RPBE": -26.7, "spread": 3.3}, "300 °C": {"r²SCAN": -14.7, "PBEsol": -14.3, "RPBE": -12.6, "spread": 2.1}, "400 °C": {"r²SCAN": -10.5, "PBEsol": -10.1, "RPBE": -8.6, "spread": 1.9}}}, "log10 of the defect's own diffusion coefficient at 300 °C, in cm²/s": {"r²SCAN": -30.5, "PBEsol": -30.2, "RPBE": -28.4}, "limiting saddle, in r²SCAN": {"moving atoms": [{"element": "Al", "off the straight line": 0.03, "neighbours": {"Al": "1 at 2.60, 1 at 2.64, 2 at 2.71, 1 at 2.76", "Os": "1 at 2.61, 1 at 2.63, 1 at 2.65, 1 at 2.70, 1 at 2.84, 1 at 2.87, 1 at 3.03, 1 at 3.20"}, "Bader charge": 1.79, "Bader volume": 6.4}, {"element": "Os", "off the straight line": 0.14, "neighbours": {"Os": "1 at 2.49, 1 at 2.55, 1 at 2.64, 1 at 2.83", "Al": "2 at 2.54, 1 at 2.61, 1 at 2.90, 1 at 3.08"}, "Bader charge": -1.09, "Bader volume": 20.9}], "structure": {"elements, in order": "Al52Os55", "positions": [[3.0314, -3.0499, 0.0151], [3.0592, -0.0299, 3.039], [1.5688, 1.6693, 1.5358], [5.992, -5.9809, 0.0162], [5.9961, -2.9769, -0.0012], [6.0022, -2.9592, 2.9945], [6.0191, 0.0237, 0.0103], [5.985, 0.0397, 2.9786], [6.013, 0.0028, 6.0133], [6.0441, 2.9748, 0.0121], [6.0052, 2.9844, 2.9982], [6.0145, 6.0112, -0.0014], [8.8355, -5.8918, 0.0206], [8.9286, -5.9076, 3.0486], [8.9872, -2.9788, 0.0349], [9.038, -3.006, 2.9851], [8.9554, -3.0386, 5.9675], [9.0168, 0.0086, 0.0061], [9.0048, -0.0079, 3.0178], [9.0297, 0.0385, 6.022], [9.0116, 2.9876, 0.0068], [9.0005, 3.0087, 3.0067], [9.0185, 2.9981, 6.0125], [8.9801, 5.9341, 0.0127], [8.9638, 5.9831, 3.0155], [12.0903, -5.916, 3.0922], [12.0029, -5.9932, 5.99], [11.9872, -2.9669, 0.0033], [11.9934, -2.9957, 2.9955], [12.0433, -3.0399, 5.9672], [11.9811, 0.0082, 0.0016], [11.9986, -0.0042, 3.0042], [11.9862, 0.0555, 6.0168], [11.9931, 2.9902, 0.0042], [12.0084, 3.0135, 2.9995], [12.0547, 3.0529, 5.8808], [12.0238, 5.9849, 3.0167], [12.038, 6.0124, 5.9877], [14.9814, -5.9865, 5.9886], [14.99, -2.9883, 2.9516], [15.0009, -2.9721, 6.0036], [14.9795, 0.0059, 0.0088], [15.0005, -0.0028, 2.9754], [14.9982, 0.0129, 6.0067], [14.9883, 2.9885, 2.9959], [15.0074, 3.003, 5.9923], [14.9659, 5.9787, 6.0586], [17.9569, -2.9496, 5.9606], [17.9703, -0.0295, 3.0348], [18.0043, 0.0098, 5.9734], [17.9958, 2.9978, 5.9825], [20.9838, 0.0116, 5.9883], [11.8393, -9.014, -0.0539], [4.4721, -1.4601, 1.4713], [4.4012, 1.5488, 1.4295], [13.5101, -7.4927, 4.4965], [13.4717, -4.5367, 1.4369], [7.4728, -4.4643, 1.5239], [7.4911, -1.4844, 1.5163], [7.4972, -1.4878, 4.5181], [7.5104, 1.5028, 1.5168], [7.5189, 1.5021, 4.5316], [16.4996, -7.4802, 7.5134], [7.4893, 4.4943, 1.5101], [16.4801, -4.4924, 4.4958], [16.5681, -1.4475, 1.4389], [10.9675, -6.8101, -0.9896], [10.5023, -4.4939, 4.4844], [10.5002, -1.4966, 1.5167], [10.5038, -1.4884, 4.5686], [10.4902, -1.6038, 7.466], [10.4977, 1.5033, 1.5277], [10.5093, 1.5216, 4.5039], [10.4787, 4.5629, 7.4564], [10.4994, 4.5091, 1.5152], [10.4852, 4.5149, 4.5256], [19.563, -4.6213, 10.4253], [10.4873, 7.461, 1.5032], [19.5008, -1.5017, 4.4657], [13.5448, -4.4629, 4.497], [13.5114, -4.4906, 7.4942], [13.5011, -1.5019, 1.5008], [13.5026, -1.4857, 4.5044], [13.4567, -1.4612, 7.5142], [13.4959, 1.5018, 1.5046], [13.5075, 1.4896, 4.5083], [13.4856, 1.5352, 7.5282], [13.5047, 4.5053, 1.5099], [13.531, 4.5213, 4.4883], [13.4472, 4.4218, 7.5858], [13.5287, 7.4979, 4.5085], [22.4984, -1.4895, 7.4996], [16.4897, -4.4694, 7.4683], [16.4664, -1.4907, 4.4858], [16.4875, -1.4828, 7.4957], [16.5348, 1.4835, 1.4972], [16.4884, 1.5027, 4.4797], [16.5015, 1.4982, 7.4852], [16.4564, 4.5277, 4.5053], [16.4816, 4.4904, 7.4977], [16.5511, 7.5221, 7.531], [19.4826, -1.5083, 7.4764], [19.4952, 1.5134, 4.4045], [19.4928, 1.5068, 7.4827], [19.4909, 4.5011, 7.4916], [22.4995, 1.5026, 7.4966], [0.2373, 0.1279, -0.1252]]}}}}, "for reference, copper's vacancy, calculated alike": {"migration barrier, eV": {"r²SCAN": 0.81, "PBEsol": 0.82, "RPBE": 0.69}, "activation energy, with its formation, eV": {"r²SCAN": 1.96, "PBEsol": 2.07, "RPBE": 1.68}}, "doubts": ["Some of these results are doubtful; see the notes after them."], "notes_on_the_results": {"doubts": ["Among the single defects, which set the chemical potentials: The search found other magnetic states, lower by up to 0.22 eV in r²SCAN and 0.08 eV in RPBE. Their energies are used, but their structures weren't relaxed again. r²SCAN tends to overstate metals' magnetism."]}, "run_times": ["r²SCAN relaxation of the crystal, and its stresses in each functional, in our DFT code (2 atoms): 35 s on 16 vCPUs (AMD EPYC).", "r²SCAN relaxation in our DFT code, 5 runs (107 to 108 atoms): 8 to 11 s each on one H200.", "r²SCAN single point, with a search for lower electronic states, in our DFT code, 6 runs (107 to 108 atoms): 30 to 47 s each on one H200.", "PBEsol single point, with a search for lower electronic states, in our DFT code, 6 runs (107 to 108 atoms): 12 to 15 s each on one H200.", "RPBE single point, with a search for lower electronic states, in our DFT code, 6 runs (107 to 108 atoms): 12 to 13 s each on one H200.", "r²SCAN vibrations in our DFT code, 4 runs (107 to 108 atoms): 9 to 713 s each on one H200.", "search for forms and paths on a learned potential (107 atoms): 1,840 s on 16 vCPUs (AMD EPYC).", "r²SCAN single points on proposed structures in our DFT code, 8 runs (107 atoms): 12 to 19 s each on one H200.", "r²SCAN climbing-image elastic band in our DFT code, 2 runs (107 atoms): 22 to 33 s each on one H200."]}